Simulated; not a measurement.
{"material": "Fd-3m LaMg₂(110) on I-43d Bi₄Ge₃O₁₂(110)", "family": "metals on semiconductors and insulators", "design": {"substrate": "Bi4Ge3O12", "film": "LaMg2", "fit": 1}, "method": "One abrupt interface between two stoichiometric slabs in vacuum, at 0 K, with the film strained to the substrate. Indices are on the axes of each space group's standard setting. Each crystal was relaxed beforehand in r²SCAN+rVV10 in VASP. The learned potential PET-MAD ranked its faces and endings, and with D3 chose the arrangement, and but for magnetic metals and some other magnets set the film's thinning and inner displacements and each slab's far face, which DFT holds as they are. r²SCAN+rVV10 in our DFT code (PAW, 480 eV, dipole correction) relaxed up to 6 Å on each side of the interface, and the same atoms of each slab alone, for up to three pairs of endings. The values are those of the pair with the highest work of separation less the cost of its two cuts, which is the potential's less what the bare slabs gain in DFT. Band edges are those of the unstrained bulk crystals in HSE06, plus any spin–orbit shift, lined up by the atoms' potentials in each slab's middle, and followed to the interface along any field there. The spin–orbit shifts of Bi₄Ge₃O₁₂ are HSE06's own, on that build. They're how far the whole zone's edges move, against the mean potential, when the coupling is turned on.", "check_against_measurements": {"summary": "The barriers were compared with published measurements on 249 pairs, whatever face was measured and with a pair's two barriers related by its measured gap, and were 0.45 eV off for electrons and 0.53 for holes (root mean square), with the largest misses on wide gaps. Their differences between two substrates under one metal beat predicting none, though for electrons only narrowly without the gaps of over 5 eV, but those between two metals on one substrate didn't: they were 0.44 eV off against 0.38, though 70% of those measured at 0.2 eV or more had the right sign. The works were compared with those of 62 pairs, mostly from liquid drops on ceramics or glass and then raised by 28% (the median by which the solid metals' calculated surface energies exceed their liquids' measured surface tensions), and were 0.76 J/m² too high on average, most of all on nitrides, SiC and diamond, and their differences were worse than predicting none (1.04 against 0.54 J/m²). The dipole is unchecked. Where two metals' barriers were calculated to differ by 0.65 eV or more, the measured difference was typically a third of that, so a ranking of metals is the calculation's, and may not hold in real contacts. The 25 electron barriers that were calculated at 0.6 eV or less, with 1.5 eV or more for holes, were 0.5 eV too low on average. About a fifth of the library was added after this comparison: most of its magnets, ordered alloys and semimetals, every crystal of over 24 atoms, and those with Pr, Nd or a noble gas. Eleven electron barriers with those metals, seven of them Cr's, were then 0.77 eV off, or 0.43 without Cr on BN, which was 2.2 eV too low. Three more were stopped unfinished.", "properties": {"electron barrier": {"bar": "missed, with an error in a change of substrate of 0.63 eV, against a bar of 0.40 and 1.31 for predicting no change", "least_change_taken_as_resolved": "0.65 eV"}, "hole barrier": {"bar": "missed, with an error in a change of substrate of 0.80 eV, against a bar of 0.40 and 1.71 for predicting no change", "least_change_taken_as_resolved": "0.8 eV"}}, "failed": {"a barrier's change between two metals on one substrate": "an error of 0.44 eV, against a bar of 0.40 and 0.38 for predicting no change", "work of separation": "an error in a change of 1.04 J/m², against a bar of 0.45 and 0.54 for predicting no change"}}, "known_limit": "Against measurements of liquid metals on crystals with a gap, this method's works of separation did worse than predicting no change. They are those of ideal, clean faces, and can be many times the measured ones, above all on diamond, SiC and nitrides.", "warnings": ["Only those faces of Bi₄Ge₃O₁₂ that have small cells were tried, so it may have one of lower energy.", "Nothing tests how far the two crystals would react in time, or whether this interface could be grown. Other faces, endings or oxygen contents can give very different values."], "caution": "Some of these results are doubtful; see the notes after them.", "substrate": {"formula": "Bi4Ge3O12", "space_group": "I-43d", "lattice_lengths_A": [10.468, 10.468, 10.468], "face": "(110)", "cells_in_the_ending": 1, "outer_planes_before_relaxing": "Bi, O₂ at 0.5 Å, GeO₂ at 1.1 Å, BiO at 1.3 Å (the cut goes through a plane of Bi₂, and leaves it partly filled, with Bi)", "on_the_relaxed_bare_face": "each element's outermost atom lies at a depth of 0.0 Å for O, 0.1 Å for Bi and 1.4 Å for Ge", "hse06_gap_eV": 4.44, "r2scan_rvv10_gap_without_spin_orbit_coupling_eV": 4.15, "spin_orbit_coupling_included": true, "bare_ionisation_energy_eV": 7.28, "bare_electron_affinity_eV": 2.84}, "film": {"formula": "LaMg2", "space_group": "Fd-3m", "lattice_lengths_A": [8.759, 8.759, 8.759], "face": "(110)", "cells_in_the_ending": 1, "outer_planes_before_relaxing": "Mg, La₂Mg₂ at 1.5 Å (the cut goes through a plane of Mg₂, and leaves it partly filled, with Mg)", "on_the_relaxed_bare_face": "each element's outermost atom lies at a depth of 0.0 Å for Mg and 1.5 Å for La", "note": "The lattice lengths are the unstrained crystal's, and the bare levels the strained film's.", "bare_work_function_eV": 3.56}, "fit": "3 cells of LaMg₂(110) on 2 of Bi₄Ge₃O₁₂(110), with [1-1-2] along [001], in 155.0 Å² and 262 atoms; the film is strained by −2.4% and −2.4% in the plane and +1.9% along its normal", "values": {"electron_barrier_eV": null, "hole_barrier_eV": null, "work_of_separation_J_per_m2": null, "shortest_distance_across_A": null, "interface_dipole_eV": null}, "standard_errors": {}, "definitions": {"electron_barrier_eV": "The substrate's conduction edge less the Fermi level.", "hole_barrier_eV": "The Fermi level less the substrate's valence edge.", "work_of_separation_J_per_m2": "The energy to part the interface into two relaxed slabs, with the film still strained.", "shortest_distance_across_A": "The shortest distance between an atom of the substrate and one of the film.", "interface_dipole_eV": "How far joining raises the film's levels against the substrate's, from where a common vacuum level puts them."}, "search": ["Bi₄Ge₃O₁₂ ends, before relaxing and in one cell of its face, in Bi, O₂ at 0.5 Å, GeO₂ at 1.1 Å, BiO at 1.3 Å (the cut goes through a plane of Bi₂, and leaves it partly filled, with Bi)", "LaMg₂ ends, before relaxing and in one cell of its face, in Mg, La₂Mg₂ at 1.5 Å (the cut goes through a plane of Mg₂, and leaves it partly filled, with Mg)"], "other_endings": [], "bonding": null, "structure": {"cell_A": [[6.044, 8.547, 0.0], [-12.087, 8.547, 0.0], [0.0, 0.0, 44.8]], "symbols": "Bi O O Ge O O Bi O O Ge O O Bi O O Ge O O Bi Bi O O Ge O O Bi O O Ge O O Bi O O Ge O O Bi Bi O O Ge O O Bi O O Ge O O Bi O O Ge O O Bi Bi O O Ge O O Bi O O Ge O O Bi O O Ge O O Bi Bi O O Ge O O Bi O O Ge O O Bi O O Ge O O Bi Bi O O Ge O O Bi O O Ge O O Bi O O Ge O O Bi Bi O O Ge O O Bi O O Ge O O Bi O O Ge O O Bi Bi O O Ge O O Bi O O Ge O O Bi O O Ge O O Bi Bi O O Ge O O Bi O O Ge O O Bi O O Ge O O Bi Bi O O Ge O O Bi O O Ge O O Bi O O Ge O O Bi Mg La La Mg Mg Mg Mg La La Mg Mg Mg Mg La La Mg Mg Mg Mg La La Mg Mg Mg Mg La La Mg Mg Mg Mg La La Mg Mg Mg Mg La La Mg Mg Mg Mg La La Mg Mg Mg Mg La La Mg Mg Mg Mg La La Mg Mg Mg Mg La La Mg Mg Mg Mg La La Mg Mg Mg", "substrate_atoms": 190, "positions_from_the_learned_potential_A": [[-7.01, 13.74, 7.23], [-8.32, 12.12, 7.42], [-1.29, 8.08, 7.2], [-0.75, 3.34, 8.16], [-0.35, 1.88, 7.45], [-5.43, 12.35, 8.18], [0.61, 7.35, 7.83], [-7.6, 9.26, 8.1], [3.97, 7.1, 7.71], [-8.3, 10.78, 8.57], [0.28, 4.64, 8.55], [-9.98, 10.58, 9.06], [-11.37, 8.97, 8.76], [-7.23, 13.98, 9.34], [2.05, 6.43, 9.7], [3.72, 6.84, 9.43], [-0.5, 7.62, 9.69], [-7.47, 11.21, 10.08], [-5.93, 12.71, 10.6], [1.54, 4.26, 10.34], [-0.16, 2.74, 10.59], [4.17, 7.86, 10.78], [-0.71, 6.9, 11.27], [-5.42, 15.05, 11.45], [0.08, 5.37, 11.54], [-7.07, 9.25, 11.54], [-5.53, 10.76, 11.94], [-7.49, 13.34, 11.97], [-0.76, 2.14, 12.15], [-0.09, 8.08, 12.39], [-0.09, 0.56, 12.55], [-7.05, 15.67, 12.76], [2.07, 4.04, 12.79], [-8.11, 10.55, 12.96], [-8.31, 12.29, 13.08], [2.93, 8.45, 13.36], [-0.56, 3.11, 13.6], [0.51, 4.98, 14.0], [-10.07, 9.25, 14.0], [-2.07, 7.38, 14.4], [-7.65, 12.73, 14.64], [2.27, 8.01, 14.93], [2.46, 6.27, 15.04], [0.56, 8.31, 15.21], [-5.54, 11.4, 15.24], [-1.61, 4.83, 15.45], [1.42, 3.81, 15.61], [-2.27, 6.41, 15.85], [-5.95, 9.01, 16.09], [-7.0, 15.06, 16.25], [3.53, 4.99, 16.46], [-10.48, 9.71, 16.49], [-3.97, 10.82, 16.66], [0.76, 2.67, 16.78], [-6.6, 11.99, 17.06], [-1.42, 6.92, 17.3], [-9.07, 8.55, 17.7], [-4.54, 8.55, 17.7], [3.12, 6.92, 18.1], [0.95, 3.44, 18.34], [-6.8, 11.22, 18.63], [-8.51, 10.82, 18.74], [-5.95, 9.71, 18.91], [-1.0, 4.99, 18.94], [0.56, 6.51, 19.15], [-10.48, 9.01, 19.31], [2.26, 6.41, 19.52], [-6.15, 12.3, 19.84], [2.89, 4.86, 20.0], [-10.07, 11.39, 20.12], [5.12, 8.4, 20.26], [-2.13, 6.28, 20.32], [-2.27, 8.02, 20.45], [-0.05, 4.35, 20.88], [2.32, 7.52, 20.93], [-5.61, 9.13, 21.4], [-7.05, 13.57, 21.39], [-8.07, 11.52, 21.87], [-1.54, 8.42, 22.0], [-0.72, 3.8, 22.41], [-0.61, 2.02, 22.3], [-5.48, 13.01, 22.67], [0.5, 7.31, 22.21], [-7.42, 8.9, 23.05], [4.23, 8.05, 22.99], [-8.21, 10.43, 23.19], [0.31, 4.43, 23.69], [-9.91, 10.38, 23.83], [0.16, 0.46, 23.77], [3.52, 5.41, 23.41], [1.54, 6.96, 24.25], [3.45, 7.01, 24.3], [-0.97, 7.69, 24.99], [-7.75, 10.89, 24.88], [-6.13, 13.63, 25.69], [-3.99, 5.19, 7.23], [0.75, 12.12, 7.42], [-10.35, 8.08, 7.2], [-3.78, 11.89, 8.16], [-3.37, 10.43, 7.45], [-2.4, 3.8, 8.18], [-8.46, 7.35, 7.83], [1.47, 9.26, 8.1], [-5.09, 7.1, 7.71], [0.76, 10.78, 8.57], [-2.74, 13.19, 8.55], [-0.92, 10.58, 9.06], [-2.3, 8.97, 8.76], [-4.21, 5.43, 9.34], [-7.02, 6.43, 9.7], [-5.35, 6.84, 9.43], [-9.56, 7.62, 9.69], [1.59, 11.21, 10.08], [-2.91, 4.17, 10.6], [-1.48, 12.8, 10.34], [-3.19, 11.29, 10.59], [-4.9, 7.86, 10.78], [-3.73, 15.45, 11.27], [-2.4, 6.5, 11.45], [-2.94, 13.92, 11.54], [2.0, 9.25, 11.54], [-2.5, 2.21, 11.94], [-4.46, 4.8, 11.97], [-3.78, 10.68, 12.15], [-9.16, 8.08, 12.39], [-3.12, 9.11, 12.55], [-4.03, 7.13, 12.76], [-0.95, 12.58, 12.79], [0.95, 10.55, 12.96], [0.76, 12.29, 13.08], [-6.14, 8.45, 13.36], [-3.58, 11.65, 13.6], [-2.52, 13.52, 14.0], [-1.0, 9.25, 14.0], [-5.09, 15.93, 14.4], [-4.63, 4.18, 14.64], [-6.8, 8.01, 14.93], [-6.6, 6.27, 15.04], [-8.51, 8.31, 15.21], [-2.52, 2.85, 15.24], [-4.63, 13.38, 15.45], [-1.61, 12.35, 15.61], [-5.29, 14.96, 15.85], [3.12, 9.01, 16.09], [-3.97, 6.51, 16.25], [-5.54, 4.99, 16.46], [-1.42, 9.71, 16.49], [-0.95, 2.28, 16.66], [-2.27, 11.22, 16.78], [-3.58, 3.44, 17.06], [-4.44, 15.47, 17.3], [-0.01, 8.55, 17.7], [4.52, 8.55, 17.7], [-5.95, 6.92, 18.1], [-2.07, 11.99, 18.34], [2.27, 11.22, 18.63], [0.56, 10.82, 18.74], [3.12, 9.71, 18.91], [-4.03, 13.54, 18.94], [-8.51, 6.51, 19.15], [-1.42, 9.01, 19.31], [-6.8, 6.39, 19.54], [-3.06, 3.79, 19.81], [-6.08, 4.83, 19.9], [-1.02, 11.46, 20.11], [-3.97, 8.28, 20.25], [-5.28, 14.82, 20.17], [-11.29, 7.99, 20.48], [-3.12, 12.81, 20.88], [-6.61, 7.26, 21.05], [3.6, 9.39, 21.32], [-3.9, 5.03, 21.35], [1.18, 11.6, 21.69], [-10.66, 8.22, 22.1], [-3.87, 12.43, 22.43], [-3.97, 10.68, 22.59], [-2.35, 4.35, 22.71], [-8.41, 6.83, 23.17], [1.07, 9.22, 23.18], [-4.55, 7.96, 23.12], [0.5, 10.88, 23.08], [-2.9, 13.21, 23.7], [-1.24, 11.07, 23.17], [-2.74, 9.39, 23.78], [-3.88, 6.47, 25.42], [-6.6, 6.09, 24.41], [-5.23, 7.56, 24.75], [-9.04, 7.5, 25.21], [0.77, 11.55, 24.71], [-2.09, 1.9, 25.65], [-5.95, 13.58, 37.6], [-3.08, 14.6, 36.03], [-6.05, 16.74, 36.12], [2.5, 8.55, 36.12], [3.51, 5.71, 36.11], [-9.14, 9.24, 34.64], [-6.06, 13.53, 34.57], [3.94, 7.46, 33.02], [-9.14, 12.45, 33.08], [-4.59, 15.66, 33.02], [0.45, 1.41, 33.02], [-6.12, 13.52, 31.48], [-9.13, 9.24, 31.48], [-3.06, 14.6, 29.94], [-6.12, 16.71, 29.91], [2.38, 8.5, 29.89], [3.45, 5.67, 30.0], [-9.08, 9.31, 28.44], [-6.0, 13.48, 28.56], [4.29, 7.47, 27.18], [2.45, 4.11, 24.83], [-4.46, 15.71, 26.69], [0.48, 1.51, 27.13], [-9.12, 9.44, 25.51], [-1.92, 2.18, 37.6], [0.95, 3.2, 36.03], [-2.02, 5.35, 36.12], [-5.56, 5.7, 36.12], [1.5, 11.41, 36.11], [0.93, 6.39, 34.64], [-2.03, 2.14, 34.57], [-4.12, 4.61, 33.02], [0.93, 9.6, 33.08], [-0.56, 4.27, 33.02], [-1.57, 7.11, 33.02], [-2.09, 2.12, 31.48], [0.94, 6.39, 31.48], [0.96, 3.23, 30.04], [-2.1, 5.42, 29.91], [-5.61, 5.66, 29.83], [1.4, 11.37, 29.88], [1.01, 6.31, 28.18], [-2.08, 2.14, 28.56], [-4.13, 4.38, 26.22], [0.77, 9.0, 25.66], [-0.73, 4.24, 27.09], [-2.19, 7.09, 26.43], [-0.14, 5.95, 24.83], [-3.94, 7.88, 37.6], [-1.07, 8.9, 36.03], [-4.03, 11.05, 36.12], [-7.57, 11.4, 36.12], [-6.56, 8.56, 36.11], [-1.09, 12.09, 34.64], [-4.04, 7.84, 34.57], [-6.13, 10.31, 33.02], [-7.13, 6.75, 33.08], [-2.58, 9.96, 33.02], [-3.58, 12.8, 33.02], [-4.1, 7.82, 31.48], [-1.07, 12.09, 31.48], [-1.11, 8.82, 29.75], [-4.04, 11.01, 29.99], [-7.58, 11.37, 29.97], [-6.62, 8.54, 29.92], [-1.0, 12.1, 28.18], [-4.17, 7.9, 28.45], [-6.12, 10.49, 26.52], [-7.29, 6.78, 26.81], [-2.66, 10.06, 26.98], [-3.57, 12.77, 26.84], [-1.24, 12.58, 24.56]], "relaxed_positions_A": [[-7.01, 13.74, 7.23], [-8.32, 12.12, 7.42], [-1.29, 8.08, 7.2], [-0.75, 3.34, 8.16], [-0.35, 1.88, 7.45], [-5.43, 12.35, 8.18], [0.61, 7.35, 7.83], [-7.6, 9.26, 8.1], [3.97, 7.1, 7.71], [-8.3, 10.78, 8.57], [0.28, 4.64, 8.55], [-9.98, 10.58, 9.06], [-11.37, 8.97, 8.76], [-7.23, 13.98, 9.34], [2.05, 6.43, 9.7], [3.72, 6.84, 9.43], [-0.5, 7.62, 9.69], [-7.47, 11.21, 10.08], [-5.93, 12.71, 10.6], [1.54, 4.26, 10.34], [-0.16, 2.74, 10.59], [4.17, 7.86, 10.78], [-0.71, 6.9, 11.27], [-5.42, 15.05, 11.45], [0.08, 5.37, 11.54], [-7.07, 9.25, 11.54], [-5.53, 10.76, 11.94], [-7.49, 13.34, 11.97], [-0.76, 2.14, 12.15], [-0.09, 8.08, 12.39], [-0.09, 0.56, 12.55], [-7.05, 15.67, 12.76], [2.07, 4.04, 12.79], [-8.11, 10.55, 12.96], [-8.31, 12.29, 13.08], [2.93, 8.45, 13.36], [-0.56, 3.11, 13.6], [0.51, 4.98, 14.0], [-10.07, 9.25, 14.0], [-2.07, 7.38, 14.4], [-7.65, 12.73, 14.64], [2.27, 8.01, 14.93], [2.46, 6.27, 15.04], [0.56, 8.31, 15.21], [-5.54, 11.4, 15.24], [-1.61, 4.83, 15.45], [1.42, 3.81, 15.61], [-2.27, 6.41, 15.85], [-5.95, 9.01, 16.09], [-7.0, 15.06, 16.25], [3.53, 4.99, 16.46], [-10.48, 9.71, 16.49], [-3.97, 10.82, 16.66], [0.76, 2.67, 16.78], [-6.6, 11.99, 17.06], [-1.42, 6.92, 17.3], [-9.07, 8.55, 17.7], [-4.54, 8.55, 17.7], [3.12, 6.92, 18.1], [0.95, 3.44, 18.34], [-6.8, 11.22, 18.63], [-8.51, 10.82, 18.74], [-5.95, 9.71, 18.91], [-1.0, 4.99, 18.94], [0.56, 6.51, 19.15], [-10.48, 9.01, 19.31], [2.27, 6.4, 19.52], [-6.09, 12.24, 19.88], [2.92, 4.87, 20.05], [-10.1, 11.42, 20.12], [4.95, 8.25, 20.1], [-2.33, 6.27, 20.12], [-2.24, 8.0, 20.46], [0.05, 4.5, 20.8], [2.15, 7.62, 20.8], [-5.55, 9.5, 21.29], [-6.8, 13.63, 21.53], [-7.12, 11.65, 22.39], [-1.29, 8.23, 21.88], [-0.73, 3.64, 22.13], [-0.59, 2.02, 21.6], [-4.95, 13.72, 22.56], [0.5, 7.0, 22.15], [-8.46, 9.36, 22.2], [4.11, 7.29, 22.61], [-8.07, 10.62, 23.38], [0.06, 4.26, 23.58], [-9.48, 11.21, 24.22], [-0.2, 0.71, 24.59], [1.7, 6.56, 24.07], [1.74, 6.71, 26.87], [3.66, 7.1, 24.32], [-0.78, 5.42, 26.06], [-7.41, 9.69, 24.76], [-6.73, 13.31, 25.65], [-3.99, 5.19, 7.23], [0.75, 12.12, 7.42], [-10.35, 8.08, 7.2], [-3.78, 11.89, 8.16], [-3.37, 10.43, 7.45], [-2.4, 3.8, 8.18], [-8.46, 7.35, 7.83], [1.47, 9.26, 8.1], [-5.09, 7.1, 7.71], [0.76, 10.78, 8.57], [-2.74, 13.19, 8.55], [-0.92, 10.58, 9.06], [-2.3, 8.97, 8.76], [-4.21, 5.43, 9.34], [-7.02, 6.43, 9.7], [-5.35, 6.84, 9.43], [-9.56, 7.62, 9.69], [1.59, 11.21, 10.08], [-2.91, 4.17, 10.6], [-1.48, 12.8, 10.34], [-3.19, 11.29, 10.59], [-4.9, 7.86, 10.78], [-3.73, 15.45, 11.27], [-2.4, 6.5, 11.45], [-2.94, 13.92, 11.54], [2.0, 9.25, 11.54], [-2.5, 2.21, 11.94], [-4.46, 4.8, 11.97], [-3.78, 10.68, 12.15], [-9.16, 8.08, 12.39], [-3.12, 9.11, 12.55], [-4.03, 7.13, 12.76], [-0.95, 12.58, 12.79], [0.95, 10.55, 12.96], [0.76, 12.29, 13.08], [-6.14, 8.45, 13.36], [-3.58, 11.65, 13.6], [-2.52, 13.52, 14.0], [-1.0, 9.25, 14.0], [-5.09, 15.93, 14.4], [-4.63, 4.18, 14.64], [-6.8, 8.01, 14.93], [-6.6, 6.27, 15.04], [-8.51, 8.31, 15.21], [-2.52, 2.85, 15.24], [-4.63, 13.38, 15.45], [-1.61, 12.35, 15.61], [-5.29, 14.96, 15.85], [3.12, 9.01, 16.09], [-3.97, 6.51, 16.25], [-5.54, 4.99, 16.46], [-1.42, 9.71, 16.49], [-0.95, 2.28, 16.66], [-2.27, 11.22, 16.78], [-3.58, 3.44, 17.06], [-4.44, 15.47, 17.3], [-0.01, 8.55, 17.7], [4.52, 8.55, 17.7], [-5.95, 6.92, 18.1], [-2.07, 11.99, 18.34], [2.27, 11.22, 18.63], [0.56, 10.82, 18.74], [3.12, 9.71, 18.91], [-4.03, 13.54, 18.94], [-8.51, 6.51, 19.15], [-1.42, 9.01, 19.31], [-6.78, 6.44, 19.62], [-3.11, 3.8, 19.81], [-6.09, 4.84, 19.98], [-1.08, 11.42, 20.19], [-3.91, 8.52, 20.32], [-5.33, 14.85, 20.02], [-11.47, 8.02, 20.36], [-2.97, 12.85, 20.84], [-6.55, 7.43, 21.02], [3.63, 9.18, 21.52], [-4.05, 4.89, 21.36], [1.47, 11.4, 21.93], [-11.03, 8.23, 22.03], [-3.69, 12.5, 22.45], [-4.15, 10.83, 22.44], [-2.28, 4.4, 22.59], [-9.19, 7.39, 22.49], [1.05, 8.9, 23.14], [-5.55, 5.8, 25.06], [0.45, 10.58, 23.08], [-2.69, 13.0, 23.87], [-1.17, 11.04, 22.73], [-2.72, 8.2, 24.3], [-3.92, 6.13, 27.18], [-7.37, 3.95, 26.38], [-4.81, 7.32, 25.89], [-9.54, 7.61, 24.66], [0.34, 10.83, 24.87], [-2.57, 1.96, 25.77], [-6.28, 13.4, 37.94], [-3.41, 14.42, 36.37], [-6.38, 16.57, 36.46], [2.17, 8.37, 36.46], [3.18, 5.53, 36.45], [-9.47, 9.07, 34.98], [-6.39, 13.36, 34.91], [3.61, 7.29, 33.36], [-9.47, 12.28, 33.42], [-4.92, 15.49, 33.36], [0.12, 1.23, 33.36], [-6.44, 13.34, 31.82], [-9.46, 9.07, 31.82], [-3.59, 14.52, 30.02], [-6.41, 16.55, 30.34], [2.11, 8.37, 30.34], [3.14, 5.52, 30.33], [-9.31, 9.01, 28.49], [-6.55, 13.3, 28.65], [3.89, 7.38, 27.22], [1.61, 4.55, 25.28], [-4.87, 15.58, 26.22], [0.3, 1.36, 27.39], [-9.42, 9.51, 25.41], [-2.25, 2.0, 37.94], [0.62, 3.02, 36.37], [-2.35, 5.17, 36.46], [-5.89, 5.52, 36.46], [1.17, 11.23, 36.45], [0.6, 6.22, 34.98], [-2.36, 1.96, 34.91], [-4.44, 4.44, 33.36], [0.6, 9.43, 33.42], [-0.89, 4.09, 33.36], [-1.9, 6.93, 33.36], [-2.42, 1.94, 31.82], [0.61, 6.22, 31.82], [0.63, 3.04, 30.27], [-2.39, 5.17, 30.32], [-6.08, 5.46, 30.29], [1.01, 11.22, 30.11], [0.72, 6.27, 28.52], [-2.42, 1.93, 28.82], [-4.98, 4.03, 26.5], [0.72, 8.31, 25.51], [-1.0, 4.0, 27.38], [-2.01, 6.7, 26.99], [-1.61, 5.13, 24.33], [-4.27, 7.7, 37.94], [-1.4, 8.72, 36.37], [-4.36, 10.87, 36.46], [-7.9, 11.22, 36.46], [-6.89, 8.38, 36.45], [-1.41, 11.92, 34.98], [-4.37, 7.66, 34.91], [-6.46, 10.13, 33.36], [-7.45, 6.58, 33.42], [-2.91, 9.79, 33.36], [-3.91, 12.63, 33.36], [-4.43, 7.64, 31.82], [-1.4, 11.91, 31.82], [-1.45, 8.63, 30.18], [-4.3, 10.8, 30.0], [-7.9, 11.16, 30.23], [-6.93, 8.34, 30.23], [-1.55, 12.05, 28.39], [-4.49, 7.41, 28.67], [-6.4, 10.0, 26.77], [-7.83, 6.05, 25.42], [-2.87, 9.59, 27.13], [-4.11, 12.59, 27.06], [-1.69, 11.42, 24.61]], "largest_force_eV_per_A": 0.047}, "notes_on_the_results": {"warnings": ["Bi₄Ge₃O₁₂'s bare levels, and so the dipole, are those of its partly filled plane, and may be far from a real surface's. So may the line-up, where the crystals hardly bond.", "The joined cell has rearranged, moving an atom of O in Bi₄Ge₃O₁₂ by 3.5 Å and an atom of Mg in LaMg₂ by 2.7 Å, and another search could end elsewhere.", "The crystals have begun to react or mix, and the values include that. These atoms have lost at least half of their shortest bonds to their own crystal, and are bonded to the other: 4 Bi of Bi₄Ge₃O₁₂ (from O to Mg), 2 O of Bi₄Ge₃O₁₂ (from Ge to Mg) and 1 O of Bi₄Ge₃O₁₂ (from Bi to Mg).", "Alone, the slab of Bi₄Ge₃O₁₂ has rearranged, moving an atom of Ge by 1.2 Å. Its bare levels are that slab's, and the work is measured against it.", "The comparison with measurements had no search of the whole zone, and took every spin–orbit shift from r²SCAN, so it doesn't test how the edges of Bi₄Ge₃O₁₂ are found here."], "why_null": "Values of electron_barrier_eV, hole_barrier_eV, work_of_separation_J_per_m2, shortest_distance_across_A, interface_dipole_eV and bonding that aren't known to be sound are left out."}, "run_times": ["structure search with the learned potential PET-MAD and D3 (262 atoms): 1,667 s on 16 vCPUs (Intel Xeon).", "r²SCAN+rVV10 potentials and edges of a bulk crystal in our DFT code (38 atoms): 28 s on 16 vCPUs (AMD EPYC).", "HSE06 band edges of a bulk crystal in our DFT code (38 atoms): 45 s on 60 vCPUs (AMD EPYC).", "r²SCAN+rVV10 relaxation of a slab in our DFT code, 5 runs (72 to 262 atoms): 177 to 3,733 s each on 16 vCPUs (AMD EPYC, Intel Xeon).", "r²SCAN+rVV10 single point of a slab in our DFT code (262 atoms): 447 s on 60 vCPUs (Intel Xeon).", "r²SCAN+rVV10 single point of a slab in our DFT code, 2 runs (72 to 190 atoms): 202 to 206 s each on 16 vCPUs (AMD EPYC, Intel Xeon).", "HSE06 band edges of Bi₄Ge₃O₁₂, at listed points and over the zone, in our DFT code (38 atoms): 43 s on 16 vCPUs (AMD EPYC).", "HSE06 band edges of Bi₄Ge₃O₁₂ over the zone, without and with spin–orbit coupling, each started from r²SCAN, in our DFT code (38 atoms): 4,048 s on 16 vCPUs (Intel Xeon)."]}